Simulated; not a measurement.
{"reaction": "RhCl(PF3) + CH3CH2I → Rh(C2H5)ClI(PF3)", "what": "Oxidative addition in the gas: the metal inserts into the C–I bond of CH3CH2I.", "about": "One reaction of two uncharged molecules in the gas. The first is a precursor for atomic layer or chemical vapour deposition, a fragment of one or the product of its earlier exchanges, and the other a co-reactant, etchant, by-product or radical that it may meet. Such reactions run where doses overlap, and are only analogues of those on a surface. The reaction was listed by rule, so the same pair may react faster in another way, and its molecules may never have been made. Each is taken as a monomer, though some, such as BH3 and many of Al's, dimerise. Formulas show which atoms are joined, and no multiple bonds.", "method": {"program": "PySCF 2.15.1, in Gaussian basis sets with density fitting. Elements beyond Kr have scalar-relativistic core potentials, and lighter ones no relativity.", "search": "The learned potential OrbMol-v2 searched each molecule's shapes, conformers and spins. It sought the path from random guesses with the bonds half made, and by drawing the free molecules together, and followed each saddle down on both sides. Isomers of one complex are taken to interconvert freely.", "structures": "The lowest few forms of each molecule and the lowest path's saddles were relaxed in ωB97X-D3(BJ), in def2-TZVP with def2-SVP on C and H. So were that path's intermediates, and the reactants' complex and the deepest one where the potential binds them by over 34 kJ/mol, in one whole spin. That functional also gave the harmonic vibrations (by finite differences), the dipoles, the Mayer bond orders and the Hirshfeld charges, whose free atoms are spherical, spin-restricted Hartree–Fock ones.", "energies": "Single points on those structures in def2-TZVPD, with no counterpoise correction. ωB97M-V is the main method, and each molecule has the spin that is lowest in it. Open shells are unrestricted, and so is a singlet saddle, pair's complex or molecule with a partly filled d shell, where ωB97X-D3(BJ) finds that lower. Those states were tested for stability only in that functional, from which the others start. The d⁰ molecules of Cr, Ru and Os were tested too, unless a doubt says otherwise, but are taken as open shells only where all four functionals prefer that by 8 kJ/mol or more, since exact exchange favours it. Other singlet molecules are restricted and untested. r²SCAN has no exact exchange, and usually puts barriers too low. Spin–orbit coupling is left out, but for the levels of free O, OH and halogen atoms, which are from separate first-order PBE0 runs in our DFT code.", "CCSD(T)": "On restricted Hartree–Fock orbitals with a frozen core, in def2-TZVPP, plus MP2's change on going to def2-QZVPP. It isn't extrapolated to a complete basis. Transition metals' outer s and p shells, and the d shells of Ga to Br and In to I, are correlated in these valence bases with no counterpoise correction, which overbinds their saddles and complexes (by up to 26 kJ/mol, or 39%, in a few tests in MP2).", "thermal_terms": "Ideal gases at 1 bar, of rigid rotors with unscaled harmonic vibrations, each in one conformer. The entropy of modes under about 100 cm⁻¹ is damped by Grimme's formula. All the methods share these terms.", "rates": "Transition-state theory from the free reactants over each saddle, with Eckart's tunnelling. That is in series with their meeting, as hard spheres 5 Å across, and with the products' parting, by detailed balance with such a meeting (or for a single product, with its falling apart at kT/h). They're forward rates, in the limit of high pressure, with any complex in a steady state. An error of 10 kJ/mol changes one eightfold at 300 °C. The shared entropies' error can be tenfold too, and isn't in the spread."}, "known_errors": ["Against measurements on small molecules, ωB97M-V missed three of our five marks. Its reaction enthalpies are off by 7 kJ/mol on average (8%) in 27 cases with no transition metal, which passed, and by 20 (24%) in 14 with one, which missed. Its 16 rates of abstraction are off threefold on average, which passed. Its 12 other rates are off twentyfold, and their changes between like cases by 106%, which missed. The worst are its only two of transition metals: Ti(NMe2)4 with NH3 is ten million times too slow, for no known reason, and Fe(CO)4 with H2, which changes spin, 20,000 times too fast. Its 20 activation energies are off by 7 kJ/mol (42%), which missed. In that order CCSD(T), which lacks that Ti case, is off by 6%, 16%, elevenfold, eightfold and 21%. Four more cases have no calculated rate. Nearly all the rates are of silanes and germanes, and none is of Mo, W, Ru, Rh or Ir, nor of an exchange between centres, a silylation, an addition to an oxo or a transfer of O.", "In 47 random cases with a rate, most of them small, a separate search from other random starts gave one over ten times higher in 1 (2%), by 300,000 times, and over ten times lower in 2.", "DFT refines only the potential's lowest saddle for a stage, unless that fails. "], "molecules": {"RhCl(PF3)": {"spin": "triplet", "other_spins_over_it_kJ_mol": {"singlet, as one determinant that mixes spins (⟨S²⟩ is 0.83 in ωB97M-V), so the pure spin's gap can be twice this": {"ωB97M-V": 23.7, "PW6B95-D3(BJ)": 21.1, "PBE0-D3(BJ)": 24.2, "r²SCAN-D4": 28.0}}, "charges_e": ["Rh +0.35"], "dipole_D": 4.16, "symmetry_number": 3}, "CH3CH2I": {"spin": "singlet", "reacting_bonds": ["C–I 2.13 Å, order 1.03"], "charges_e": ["C -0.08"], "dipole_D": 1.91, "symmetry_number": 1}, "Rh(C2H5)ClI(PF3)": {"spin": "singlet", "reacting_bonds": ["Rh–C 1.99 Å, order 1.02", "Rh–I 2.58 Å, order 0.96"], "charges_e": ["Rh +0.29"], "dipole_D": 2.43, "symmetry_number": 1}}, "the_parted_bond_in_the_product": "C–I 3.39 Å, order 0.00", "reaction_enthalpy_at_298_K_kJ_mol": {"ωB97M-V": -168.2, "PW6B95-D3(BJ)": -180.9, "PBE0-D3(BJ)": -181.5, "r²SCAN-D4": -219.7, "CCSD(T)": -205.7, "range": "51.5 kJ/mol, 27% of their mean size", "signs": "agree"}, "of_which_zero_point_kJ_mol": 4.1, "reaction_entropy_at_298_K_J_mol_K": -187.5, "ωB97M-V_reaction_free_energy_at_1_bar_kJ_mol": {"100 °C": -97.8, "200 °C": -78.5, "300 °C": -59.4, "400 °C": -40.4}, "paths": [{"whole_spin": "singlet", "tries": 88, "path": "The lowest found. A lower one may exist.", "stages": [{"saddle_between": "the reactants' complex and the product, by descents in DFT", "imaginary_mode_cm-1": "302i", "enthalpy_over_the_free_reactants_at_298_K_kJ_mol": {"ωB97M-V": -34.9, "PW6B95-D3(BJ)": -56.4, "PBE0-D3(BJ)": -51.7, "r²SCAN-D4": -82.4, "CCSD(T)": -78.1, "range": "47.5 kJ/mol, 78% of their mean size", "signs": "agree"}, "of_which_zero_point_kJ_mol": 0.9, "entropy_at_298_K_J_mol_K": -191.5, "parting": ["C–I 2.39 Å, order 0.70"], "forming": ["Rh–C 2.32 Å, order 0.35", "Rh–I 2.59 Å, order 0.67"], "other_bonds_between_the_two": ["Rh–C 2.49 Å, order 0.16", "Rh–H 2.00 Å, order 0.13"], "charge_on_the_first_reactants_atoms_e": -0.2, "structure_Å": "Rh 0.00 0.00 0.00; Cl -1.17 -1.74 0.91; F 1.55 1.57 2.28; P 0.57 0.39 1.98; F -0.52 0.71 3.03; F 1.34 -0.73 2.74; C 0.11 -0.65 -2.40; H 0.29 -1.70 -2.71; H -0.28 -0.07 -3.24; H -0.76 -0.75 -1.69; C 1.38 -0.05 -1.86; H 1.98 -0.69 -1.20; H 2.03 0.36 -2.64; I 0.96 2.16 -1.06"}]}, {"whole_spin": "triplet", "tries": 192, "path": "The lowest found. A lower one may exist.", "stages": [{"saddle_between": "the reactants' complex and the product, by descents in DFT", "imaginary_mode_cm-1": "242i", "enthalpy_over_the_free_reactants_at_298_K_kJ_mol": {"ωB97M-V": 23.8, "PW6B95-D3(BJ)": 5.1, "PBE0-D3(BJ)": 1.3, "r²SCAN-D4": -33.6, "range": "57.4 kJ/mol, 360% of their mean size", "signs": "differ"}, "of_which_zero_point_kJ_mol": -4.3, "entropy_at_298_K_J_mol_K": -166.0, "parting": ["C–I 2.49 Å, order 0.52"], "forming": ["Rh–C 2.12 Å, order 0.59", "Rh–I 2.63 Å, order 0.78"], "other_bonds_between_the_two": ["Rh–H 1.84 Å, order 0.27"], "charge_on_the_first_reactants_atoms_e": -0.05, "spin_on_them": 1.69, "structure_Å": "Rh 0.00 0.00 0.00; Cl -1.45 -1.77 -0.19; F 2.74 -0.21 -1.95; P 1.38 -0.86 -1.54; F 0.74 -0.96 -2.96; F 1.86 -2.33 -1.39; C 2.13 2.50 0.03; H 1.90 3.53 -0.28; H 2.55 1.96 -0.83; H 2.91 2.55 0.81; C 0.92 1.81 0.60; H 0.40 2.40 1.36; H 1.23 0.81 1.11; I -0.90 2.24 -1.06"}], "lowest_complexes_found": [{"what": "the reactants' complex", "enthalpy_over_the_free_reactants_at_298_K_kJ_mol": {"ωB97M-V": -74.1, "PW6B95-D3(BJ)": -76.5, "PBE0-D3(BJ)": -78.5, "r²SCAN-D4": -84.4, "range": "10.3 kJ/mol, 13% of their mean size", "signs": "agree"}, "entropy_at_298_K_J_mol_K": -153.1, "parting": ["C–I 2.14 Å, order 0.99"], "forming": ["Rh–C 3.73 Å, order 0.00", "Rh–I 2.74 Å, order 0.51"], "charge_on_the_first_reactants_atoms_e": -0.2, "spin_on_them": 1.87}]}], "rates": {"whole_spin": "singlet", "°C": [100, 200, 300, 400], "log10_rate_constant_cm3_per_molecule_and_s": {"ωB97M-V": [-11.6, -12.5, -13.1, -13.4], "PW6B95-D3(BJ)": [-9.7, -10.2, -11.1, -11.8], "PBE0-D3(BJ)": [-9.8, -10.7, -11.5, -12.1], "r²SCAN-D4": [-9.6, -9.6, -9.6, -9.9], "CCSD(T)": [-9.6, -9.6, -9.7, -10.2], "range": [2.0, 2.9, 3.5, 3.5]}, "ωB97M-V_log10_chance_per_collision": [-2.0, -2.9, -3.5, -3.9], "ωB97M-V_limited_at_300_°C_by": "a saddle", "ωB97M-V_tunnelling_factor_at_the_highest_saddle": [1.0, 1.0, 1.0, 1.0]}, "doubts": ["A single product has to lose its energy in collisions, so at a reactor's low pressure the rate can be far lower, or the product may fall apart in another way.", "Only side-on paths were sought, and none by attack on the carbon's back or by radicals.", "Some of these results are doubtful; see the notes after them."], "notes_on_the_results": {"doubts": ["The rate is the singlet path's, which the reactants in their lowest spins can reach only by a change of spin. That crossing wasn't calculated, and can make it far slower.", "The triplet path, which the reactants enter with no crossing, gives a log10 rate constant of -17.2 at 300 °C in ωB97M-V, which is what would remain if they never crossed on the way in.", "Its highest saddle lies below the free reactants in electronic energy, where transition-state theory overstates the rate. No barrier was sought on the way into the complex before it."]}, "run_times": ["search over shapes, conformers and spins, with the learned potential OrbMol-v2, 3 runs (6 to 14 atoms): 19 to 55 s each on 4 vCPUs (AMD EPYC, Intel Xeon).", "ωB97X-D3(BJ) relaxations and vibrations, and single points in four functionals, in PySCF, 3 runs (6 to 14 atoms): 1,642 to 1,964 s each on 16 vCPUs (AMD EPYC).", "ωB97X-D3(BJ) relaxations and vibrations, and single points in four functionals, in PySCF (8 atoms): 100 s on 4 vCPUs (AMD EPYC).", "search for a reaction's path, with the learned potential OrbMol-v2, 3 runs (14 atoms): 358 to 936 s each on 16 vCPUs (AMD EPYC).", "ωB97X-D3(BJ) saddle search and vibrations, and single points in four functionals, in PySCF, 2 runs (14 atoms): 2,593 to 4,350 s each on 16 vCPUs (Intel Xeon).", "CCSD(T) in a triple-zeta basis, and MP2 in that and a quadruple-zeta one, in PySCF, 2 runs (14 atoms): 6,006 to 7,773 s each on 32 vCPUs (AMD EPYC).", "ωB97X-D3(BJ) relaxation of a complex, its vibrations, and single points in four functionals, in PySCF (14 atoms): 2,405 s on 16 vCPUs (AMD EPYC).", "CCSD(T) in a triple-zeta basis, and MP2 in that and a quadruple-zeta one, in PySCF (6 atoms): 2,657 s on 16 vCPUs (AMD EPYC).", "CCSD(T) in a triple-zeta basis, and MP2 in that and a quadruple-zeta one, in PySCF (8 atoms): 102 s on 8 vCPUs (AMD EPYC)."]}